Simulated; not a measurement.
{"material": "Pnnm OsSb₂(010) on P4₂/mnm GeO₂(110)", "family": "junctions of semiconductors and insulators", "design": {"substrate": "GeO2", "film": "OsSb2", "fit": 1}, "method": "One abrupt interface between two stoichiometric slabs in vacuum, at 0 K, with the film strained to the substrate. Each crystal was relaxed beforehand in r²SCAN+rVV10 in VASP. The learned potential PET-MAD ranked its faces and endings, and with D3 chose the arrangement, and but for a ferromagnet set the film's thinning and inner displacements and each slab's far face, which DFT holds as they are. r²SCAN+rVV10 in our DFT code (PAW, 480 eV, dipole correction) relaxed up to 6 Å on each side of the interface, and the same atoms of each slab alone, for up to three pairs of endings. The values are those of the pair with the highest work of separation less what its two cuts cost in the potential. Band edges are those of the unstrained bulk crystals in HSE06, plus any spin–orbit shift from r²SCAN in VASP, lined up by the atoms' potentials in each slab's middle, and followed to the interface along any field there.", "check_against_measurements": {"summary": "The valence offsets were compared with published measurements on 103 pairs, whatever face was measured, and the conduction offsets on 40, many of them derived from measured gaps. They were 0.91 and 0.93 eV off (root mean square). Half of the valence offsets were within 0.38 eV, but 19 missed by over 1 eV, and the worst by 3.9 eV. Sorted afterwards, those with a face that is said to be made neutral by a partly filled plane, or with a warning of a field, did no better than predicting no change, and those with a gap of over 6 eV were about 1.2 eV off. The work and the dipole are unchecked. About a fifth of the library was added after this comparison: most of its magnets, ordered alloys and semimetals, every crystal of over 24 atoms, and those with Pr, Nd or a noble gas.", "properties": {"valence offset": {"bar": "missed, with a mean error in a change of 0.92 eV, against a bar of 0.35 and 1.76 for predicting no change", "least_change_taken_as_resolved": "0.95 eV"}, "conduction offset": {"bar": "missed, with a mean error in a change of 0.70 eV, against a bar of 0.35 and 1.42 for predicting no change", "least_change_taken_as_resolved": "0.95 eV"}}}, "warnings": ["Nothing tests whether the two crystals would react, or whether this interface could be grown. Other faces, endings or oxygen contents can give very different values."], "caution": "Some of these results are doubtful; see the notes after them.", "substrate": {"formula": "GeO2", "space_group": "P4_2/mnm", "lattice_lengths_A": [4.4, 4.4, 2.875], "face": "(110)", "cells_in_the_ending": 1, "outer_planes_before_relaxing": "O, Ge₂O₂ at 1.2 Å, O at 2.4 Å", "hse06_gap_eV": 3.75, "spin_orbit_coupling_included": true, "bare_ionisation_energy_eV": 9.31, "bare_electron_affinity_eV": 5.56}, "film": {"formula": "OsSb2", "space_group": "Pnnm", "lattice_lengths_A": [5.95, 6.703, 3.226], "face": "(010)", "cells_in_the_ending": 1, "outer_planes_before_relaxing": "Sb, Os at 0.9 Å, Sb at 1.9 Å", "hse06_gap_eV": 0.88, "spin_orbit_coupling_included": true, "bare_ionisation_energy_eV": 5.43, "bare_electron_affinity_eV": 4.55}, "fit": "2 cells of OsSb₂(010) on 2 of GeO₂(110), with [100] along [001], in 35.8 Å² and 114 atoms; the film is strained by −3.4% and −3.5% in the plane and +1.9% along its normal", "values": {"valence_offset_eV": 2.77, "conduction_offset_eV": -0.09, "work_of_separation_J_per_m2": 0.48, "shortest_distance_across_A": 2.1, "interface_dipole_eV": -1.11, "alignment": "between types I and II, as the two conduction edges are nearly level"}, "standard_errors": {"valence_offset_eV": 0.07, "conduction_offset_eV": 0.07}, "definitions": {"valence_offset_eV": "The film's valence edge less the substrate's.", "conduction_offset_eV": "The film's conduction edge less the substrate's.", "work_of_separation_J_per_m2": "The energy to part the interface into two relaxed slabs, with the film still strained.", "shortest_distance_across_A": "The shortest distance between an atom of the substrate and one of the film.", "interface_dipole_eV": "How far joining raises the film's levels against the substrate's, from where a common vacuum level puts them.", "standard_errors": "Rough allowances for tied endings, a field in a slab or charge in r²SCAN's bands. They aren't statistical, and leave out the method's own error."}, "search": ["the learned potential PET-MAD, with D3's dispersion, relaxed 32 placings, and has a work of separation of 0.73 J/m² for this one", "GeO₂ ends, before relaxing and in one cell of its face, in O, Ge₂O₂ at 1.2 Å, O at 2.4 Å", "OsSb₂ ends, before relaxing and in one cell of its face, in Sb, Os at 0.9 Å, Sb at 1.9 Å"], "other_endings": [], "bonding": "shortest distance across 2.10 Å (Sb–O, the film's atom first); contacts within 1.17 times their covalent radii and 0.7 Å of both atoms' shortest: Sb–O 2.8 per nm² at 2.10 Å, Sb–Ge 2.8 per nm² at 2.82 Å", "structure": {"cell_A": [[5.751, 0.0, 0.0], [0.0, 6.222, 0.0], [0.0, 0.0, 56.0]], "symbols": "O Ge Ge O O O O Ge Ge O O O O Ge Ge O O O O Ge Ge O O O O Ge Ge O O O O Ge Ge O O O O Ge Ge O O O O Ge Ge O O O O Ge Ge O O O O Ge Ge O O O O Ge Ge O O O O Ge Ge O O O Sb Os Sb Sb Os Sb Sb Os Sb Sb Os Sb Sb Os Sb Sb Os Sb Sb Os Sb Sb Os Sb Sb Os Sb Sb Os Sb Sb Os Sb Sb Os Sb Sb Os Sb Sb Os Sb", "substrate_atoms": 72, "positions_from_the_learned_potential_A": [[5.75, 0.0, 6.74], [5.75, 3.11, 8.12], [1.44, 6.22, 7.81], [1.44, 1.96, 7.84], [1.44, 4.26, 7.83], [0.0, 6.22, 9.18], [5.75, 3.11, 9.92], [5.75, 6.22, 11.05], [1.44, 3.11, 11.16], [1.44, 5.0, 11.11], [1.44, 1.22, 11.11], [0.0, 3.11, 12.32], [0.0, 0.0, 13.01], [0.0, 3.11, 14.22], [1.44, 0.0, 14.22], [1.44, 1.9, 14.22], [1.44, 4.32, 14.22], [0.0, 0.0, 15.43], [0.0, 3.11, 16.12], [0.0, 0.0, 17.33], [1.44, 3.11, 17.33], [1.44, 5.01, 17.33], [1.44, 1.21, 17.33], [0.0, 3.11, 18.54], [0.0, 0.0, 19.23], [5.75, 3.11, 20.44], [1.42, 6.22, 20.39], [1.43, 1.89, 20.46], [1.43, 4.33, 20.46], [0.0, 6.22, 21.68], [5.75, 3.12, 22.41], [0.0, 0.01, 23.57], [1.49, 3.12, 23.61], [1.48, 5.05, 23.66], [1.48, 1.19, 23.64], [0.0, 3.11, 24.79], [2.87, 0.0, 6.74], [2.87, 3.11, 8.12], [4.31, 6.22, 7.81], [4.31, 1.96, 7.84], [4.31, 4.26, 7.83], [2.88, 6.22, 9.18], [2.87, 3.11, 9.92], [2.87, 6.22, 11.05], [4.31, 3.11, 11.16], [4.31, 5.0, 11.11], [4.31, 1.22, 11.11], [2.88, 3.11, 12.32], [2.88, 0.0, 13.01], [2.88, 3.11, 14.22], [4.31, 0.0, 14.22], [4.31, 1.9, 14.22], [4.31, 4.32, 14.22], [2.88, 0.0, 15.43], [2.88, 3.11, 16.12], [2.88, 0.0, 17.33], [4.31, 3.11, 17.33], [4.31, 5.01, 17.33], [4.31, 1.21, 17.33], [2.88, 3.11, 18.54], [2.88, 0.0, 19.23], [2.87, 3.11, 20.41], [4.33, 6.22, 20.39], [4.32, 1.89, 20.46], [4.32, 4.33, 20.46], [2.88, 6.22, 21.6], [2.87, 3.12, 22.32], [2.88, 0.0, 23.37], [4.26, 3.12, 23.61], [4.27, 5.05, 23.66], [4.27, 1.19, 23.65], [2.87, 3.11, 24.79], [1.96, 0.0, 49.26], [3.67, 4.67, 47.95], [5.64, 0.01, 47.19], [2.74, 4.67, 45.63], [0.87, 0.01, 44.68], [4.77, 4.67, 43.69], [1.89, 0.01, 42.25], [3.75, 4.68, 41.26], [5.62, 0.02, 40.28], [2.75, 4.68, 38.84], [0.88, 0.01, 37.85], [4.77, 4.67, 36.86], [1.89, 0.01, 35.42], [3.75, 4.68, 34.43], [5.62, 0.02, 33.45], [2.75, 4.68, 32.01], [0.89, 0.02, 31.0], [4.78, 4.69, 30.06], [1.86, 0.02, 28.52], [3.82, 4.75, 27.72], [5.59, 0.02, 26.46], [1.96, 3.11, 49.26], [3.67, 1.56, 47.95], [5.64, 3.12, 47.19], [2.74, 1.56, 45.63], [0.87, 3.12, 44.68], [4.77, 1.56, 43.69], [1.89, 3.12, 42.25], [3.75, 1.57, 41.26], [5.62, 3.13, 40.28], [2.75, 1.57, 38.84], [0.88, 3.12, 37.85], [4.77, 1.56, 36.86], [1.89, 3.12, 35.42], [3.75, 1.57, 34.43], [5.62, 3.13, 33.45], [2.75, 1.57, 32.01], [0.89, 3.13, 31.0], [4.78, 1.56, 30.06], [2.04, 3.13, 28.64], [3.82, 1.51, 27.71], [5.61, 3.13, 26.84]], "relaxed_positions_A": [[5.75, 0.0, 6.74], [5.75, 3.11, 8.12], [1.44, 6.22, 7.81], [1.44, 1.96, 7.84], [1.44, 4.26, 7.83], [0.0, 6.22, 9.18], [5.75, 3.11, 9.92], [5.75, 6.22, 11.05], [1.44, 3.11, 11.16], [1.44, 5.0, 11.11], [1.44, 1.22, 11.11], [0.0, 3.11, 12.32], [0.0, 0.0, 13.01], [0.0, 3.11, 14.22], [1.44, 0.0, 14.22], [1.44, 1.9, 14.22], [1.44, 4.32, 14.22], [0.0, 0.0, 15.43], [0.0, 3.11, 16.12], [0.0, 0.0, 17.33], [1.44, 3.11, 17.33], [1.44, 5.01, 17.33], [1.44, 1.21, 17.33], [0.0, 3.11, 18.54], [0.0, 0.0, 19.23], [5.75, 3.11, 20.48], [1.42, 6.22, 20.41], [1.43, 1.89, 20.45], [1.43, 4.33, 20.45], [0.01, 6.22, 21.68], [5.76, 3.11, 22.41], [0.01, 0.0, 23.59], [1.48, 3.11, 23.64], [1.48, 5.04, 23.64], [1.48, 1.19, 23.64], [-0.0, 3.11, 24.82], [2.87, 0.0, 6.74], [2.87, 3.11, 8.12], [4.31, 6.22, 7.81], [4.31, 1.96, 7.84], [4.31, 4.26, 7.83], [2.88, 6.22, 9.18], [2.87, 3.11, 9.92], [2.87, 6.22, 11.05], [4.31, 3.11, 11.16], [4.31, 5.0, 11.11], [4.31, 1.22, 11.11], [2.88, 3.11, 12.32], [2.88, 0.0, 13.01], [2.88, 3.11, 14.22], [4.31, 0.0, 14.22], [4.31, 1.9, 14.22], [4.31, 4.32, 14.22], [2.88, 0.0, 15.43], [2.88, 3.11, 16.12], [2.88, 0.0, 17.33], [4.31, 3.11, 17.33], [4.31, 5.01, 17.33], [4.31, 1.21, 17.33], [2.88, 3.11, 18.54], [2.88, 0.0, 19.23], [2.88, 3.11, 20.45], [4.33, 6.22, 20.41], [4.32, 1.89, 20.45], [4.32, 4.33, 20.45], [2.88, 6.22, 21.6], [2.88, 3.11, 22.32], [2.88, 0.0, 23.39], [4.27, 3.11, 23.63], [4.28, 5.03, 23.63], [4.28, 1.19, 23.62], [2.88, 3.11, 24.79], [1.92, -0.0, 49.26], [3.63, 4.67, 47.95], [5.6, 0.0, 47.18], [2.7, 4.67, 45.63], [0.83, -0.0, 44.68], [4.73, 4.67, 43.69], [1.85, 0.0, 42.25], [3.71, 4.67, 41.26], [5.58, 0.02, 40.27], [2.71, 4.68, 38.84], [0.84, 0.0, 37.85], [4.73, 4.67, 36.86], [1.85, 0.0, 35.42], [3.71, 4.67, 34.43], [5.58, 0.02, 33.44], [2.71, 4.68, 32.01], [0.84, 0.01, 31.01], [4.73, 4.69, 30.06], [1.8, 0.01, 28.57], [3.79, 4.84, 27.7], [5.59, 0.01, 26.41], [1.92, 3.11, 49.26], [3.63, 1.56, 47.95], [5.6, 3.11, 47.18], [2.7, 1.56, 45.63], [0.83, 3.11, 44.68], [4.73, 1.56, 43.69], [1.85, 3.11, 42.25], [3.71, 1.56, 41.26], [5.58, 3.13, 40.27], [2.71, 1.57, 38.84], [0.84, 3.11, 37.85], [4.73, 1.56, 36.86], [1.85, 3.11, 35.42], [3.71, 1.56, 34.43], [5.58, 3.13, 33.44], [2.71, 1.57, 32.01], [0.86, 3.12, 30.99], [4.73, 1.56, 30.06], [2.07, 3.12, 28.64], [3.79, 1.4, 27.7], [5.53, 3.12, 26.91]], "largest_force_eV_per_A": 0.067}, "notes_on_the_results": {"warnings": ["The slab of GeO₂ carries a field, by which its levels are put 0.16 eV lower at the interface than in its middle. The values are less sure for that.", "The slab of OsSb₂ carries a field, by which its levels are put 0.41 eV lower at the interface than in its middle. The values are less sure for that.", "The joined cell has next to no gap in r²SCAN, so the offsets depend on how the states there are filled."]}, "run_times": ["structure search with the learned potential PET-MAD and D3 (114 atoms): 268 s on 16 vCPUs (AMD EPYC).", "r²SCAN+rVV10 potentials and edges of a bulk crystal in our DFT code, 2 runs (6 atoms): 4 s each on 16 vCPUs (AMD EPYC).", "HSE06 band edges of a bulk crystal in our DFT code, 2 runs (6 atoms): 5 to 11 s each on 16 vCPUs (AMD EPYC).", "r²SCAN+rVV10 relaxation of a slab in our DFT code, 3 runs (42 to 114 atoms): 110 to 603 s each on 16 vCPUs (AMD EPYC).", "r²SCAN+rVV10 single point of a slab in our DFT code, 3 runs (42 to 114 atoms): 31 to 662 s each on 16 vCPUs (AMD EPYC, Intel Xeon)."]}